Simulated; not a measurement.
{"property": "migration barrier, by several methods", "host": "Si", "host_structure": "diamond-cubic", "defect": "interstitial In", "charge": 1, "unpaired_electrons": 0, "definition": "The highest point of the lowest path that was found on which the guest can travel without end in at least one direction, counted from the defect's lowest form (a form is a relaxed local minimum), at a fixed charge and spin. As for diffusion in equilibrium, the path needn't pass through that form, though a guest that starts there has to get out of it first. The guest may take a host atom's site while that atom stays beside it (within 3.3 Å for the lowest form, unless the path has a lower one, and about 4.7 Å on the way, or 0.3 Å more in the larger cell). It leaves out the energy to form the defect, and any trapping at others. That path is r²SCAN's, for travel in all three dimensions. A rough first look in r²SCAN tried the charges +3 and +1. This one was taken as the lowest of those over part of the gap. It needn't be the stable one at a given Fermi level.", "in_every_method": "The structures are r²SCAN's, in fixed supercells on the host's r²SCAN lattice, and the other methods' values are at those. A method shares the doubts of those that it builds on. There is no zero-point, thermal or spin–orbit term, and the two functionals have no added dispersion term. The values are for supercells with no spin polarisation, and a state with opposite moments on two parts of the defect can be lower. A charged cell has a uniform background, and no correction, which would nearly cancel in a barrier.", "check_against_measurements": "The measured barriers were of guests and vacancies, mostly in silicon, all under 2.1 eV, and none of a halogen. RPA+ and CCSD(T) came no nearer than r²SCAN. The search can miss a lower form or path, which no later method would mend, and a measured barrier can include trapping or be along a harder direction.", "methods": [{"method": "r²SCAN", "program": "dft", "how": "Plane-wave PAW DFT, on the host's r²SCAN lattice, with the supercell fixed and all atoms free. Forms were relaxed from many starts and joined by climbing-image elastic bands, in r²SCAN at 420 eV, in 64 sites with 2×2×2 k-points. The search then went on from its low forms and hops in 216 sites with one mean-value k-point. In all it took 146 relaxations and 97 bands in r²SCAN. r²SCAN's barrier is from single points on the deciding structures, at 520 eV with 2×2×2 k-points. Those runs were made earlier, and aren't among the times below.", "known_error": "It missed 20 measured barriers in covalent semiconductors by 0.11 eV on average (at worst 0.75 too low).", "barrier_eV": 1.03}, {"method": "HSE06", "program": "dft", "how": "r²SCAN's value, plus the change from r²SCAN to HSE06 in self-consistent single points, in 64 sites at 520 eV with 2×2×2 k-points.", "known_error": "It missed 20 measured barriers in covalent semiconductors by 0.14 eV on average (at worst 0.76 too low).", "barrier_eV": 1.25}, {"method": "RPA+ on r²SCAN's orbitals", "program": "dft", "how": "r²SCAN's value, plus the change from r²SCAN to exact exchange with random-phase correlation and a local short-range correction, evaluated once on r²SCAN's orbitals. That is for the whole cell of 64 sites at 500 eV, without the cores' correlation, at the one k-point (½, ½, 0).", "known_error": "It missed 19 measured barriers in covalent semiconductors by 0.11 eV on average (at worst 0.78 too low). Another k-point moved its change by up to 0.24 eV in a test with a small gap, and by 0.03 or less in four others.", "doubts": ["Some of these results are doubtful; see the notes after them."], "barrier_eV": 1.11, "each_run_with_its_scf": ["5.6 minutes on 32 vCPUs, with 14 GiB", "5.8 minutes on 32 vCPUs, with 14 GiB"], "notes_on_the_results": {"doubts": ["r²SCAN's gap at that k-point is only 0.27 eV in one structure, and the RPA is unsure at small gaps."]}}, {"method": "RPA+ on HSE06's orbitals", "program": "dft", "how": "HSE06's value, plus the change from HSE06 to exact exchange with random-phase correlation and a local short-range correction, evaluated once on HSE06's orbitals. That is for the whole cell of 64 sites at 500 eV, without the cores' correlation, at the one k-point (½, ½, 0).", "known_error": "It missed 20 measured barriers in covalent semiconductors by 0.11 eV on average (at worst 0.77 too low). Other k-points moved its change by up to 0.05 eV in five hops in Si and Ge.", "barrier_eV": 1.24, "each_run_with_its_scf": ["6.3 minutes on 32 vCPUs, with 18 GiB", "7.3 minutes on 32 vCPUs, with 18 GiB"]}, {"method": "CCSD(T) embedded in RPA+", "program": "dft", "how": "The value in RPA+ on HSE06's orbitals, plus the change when coupled cluster with singles, doubles and perturbative triples replaces it for 66 electrons on and around 1 In and 9 Si, in the same cell and at the same k-point. It keeps about 8 to 11 virtual natural orbitals for each occupied one, with an MP2 correction for more. The rest of the crystal stays in RPA+.", "known_error": "It missed 20 measured barriers in covalent semiconductors by 0.11 eV on average (at worst 0.73 too low). A larger region or more virtual orbitals moved it by up to 0.03 eV in five simple closed-shell hops.", "barrier_eV": 1.24, "each_run_with_its_scf_and_rpa": ["36.3 minutes on 32 vCPUs, with 39 GiB", "35.2 minutes on 32 vCPUs, with 39 GiB"]}], "warnings_in_those_runs": {"correlation_precision": "With these settings, the correlated method runs partly below double precision."}, "structures": {"about": "r²SCAN's places in the smaller cell, in Å, of the atoms near the change, at the minimum and then at the saddle, where like atoms are paired by nearness. The saddle needn't lie beside the minimum, so the arrows needn't show a single hop, and an atom's periodic image may be nearer to the guest than the place that is shown. A star marks CCSD(T)'s region.", "unit_cell_ang": [[5.444, 0.0, 0.0], [0.0, 5.444, 0.0], [0.0, 0.0, 5.444]], "supercell_ang": [[0.0, -10.888, 0.0], [-10.888, 0.0, 0.0], [0.0, 0.0, -10.888]], "atoms": ["In* 0.00 0.00 0.00 → -0.09 0.24 0.23", "Si* 1.44 1.43 1.43 → 2.26 0.93 0.93", "Si* 1.73 -1.13 1.73 → 1.77 -1.22 1.73", "Si* 1.73 1.73 -1.13 → 1.77 1.74 -1.23", "Si* 4.41 1.65 1.65 → 4.45 1.62 1.62", "Si* -1.39 -1.40 -1.40 → -1.22 -1.31 -1.31", "Si* 3.08 3.07 0.28 → 3.04 3.15 0.27", "Si* 3.07 0.28 3.07 → 3.04 0.27 3.15", "Si* -1.13 1.73 1.73 → -1.23 1.80 1.80", "Si* 0.28 3.07 3.07 → 0.31 3.02 3.02", "Si 1.65 4.41 1.65 → 1.63 4.41 1.66", "Si 1.65 1.65 4.41 → 1.63 1.66 4.41"]}, "run_times": ["r²SCAN single point, in the DFT code, 2 runs (65 atoms): 11 to 12 s each on 16 vCPUs (AMD EPYC).", "HSE06 single point, in the DFT code, 2 runs (65 atoms): 55 to 57 s each on 16 vCPUs (AMD EPYC).", "RPA+ single point on r²SCAN's orbitals, in the DFT code, 2 runs (65 atoms): 340 to 350 s each on 32 vCPUs (AMD EPYC).", "RPA+ single point on HSE06's orbitals, in the DFT code, 2 runs (65 atoms): 380 to 438 s each on 32 vCPUs (AMD EPYC).", "CCSD(T) within RPA+ single point on HSE06's orbitals, in the DFT code, 2 runs (65 atoms): 2,113 to 2,181 s each on 32 vCPUs (AMD EPYC)."]}